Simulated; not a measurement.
{"title": "Ordered monolayers of R–SH (R = benzyl) on bare AlN(10-10)", "method": "Plane-wave PAW DFT in VASP 6.6.1, at 0 K with no vibrations. rev-vdW-DF2 relaxed the structures, and r²SCAN+rVV10, optB88-vdW and BEEF-vdW are single points on those. The three vdW-DFs use VASP's recommended PAW datasets at 500 eV, and r²SCAN+rVV10 harder ones at 600 eV. The single points have real-space projectors, a dipole correction and on a metal a finer mesh of k-points than the relaxations. Smearing is Gaussian, of 0.15 eV on a metal and otherwise 0.03, and energies are extrapolated to none. At each density, rigid molecules with extended chains were packed from random starts, the learned potential PET-MAD-S with D3 relaxed and varied the best of those, and DFT relaxed the lowest few. The free molecule is the lowest of up to four conformers, with its chain extended. A second search on the potential began from the lowest arrangements of the heads and their protons that it had found with ethyl tails.", "known_errors": "This kind of calculation missed our marks against measured monolayers, each of which was compared at its measured density, or else at the one with the lowest energy per molecule. For 33 layers the change of work function was off by 0.5 to 0.6 eV (69 to 87%, by the functional), mostly too negative, which is about as poor as guessing one value. Only 8 of those were measured from a clean face, and there rev-vdW-DF2 was off by 0.4 eV (56%). The tilts of 22 were off by 23° (109%), mostly too large. The thicknesses of 13 were off by 18%, and the densities of 18 by 19%, both mostly too small. The energies are unchecked. A second, harder search of 55 random layers found a packing over 0.1 eV lower for 3 of them, by up to 0.3 eV (16%). It moved their changes of work function, which depend strongly on the packing, by about 0.14 eV (12%) on average, and by up to 1.6 eV. Finer k-points moved 16 layers' energies by at most 0.02 eV (0.3% on average). The layer is a perfect crystal with at most three molecules in its cell, on a flat face. So small a cell can space the heads unevenly, which overstates a layer's crowding. A real layer has disordered chains, domains and pinholes, and may rebuild the face, as thiolates do on Cu, Ag and Au by binding adatoms. The search started from the stated form of the head, with acidic protons free to move, so another form may be lower. No barrier to forming the layer, or to its falling apart, was calculated. The energies leave out the entropy that a gas loses on binding, and any solvent, so they don't by themselves say which density forms. ", "face": {"name": "bare AlN(10-10)", "made": "The slab was cut from the bulk crystal, with 4 bilayers and a bare, relaxed back. The lowest 2 are held. It keeps the lattice constants of r²SCAN+rVV10, and was relaxed again in each layer's own cell."}, "molecule": {"formula": "C₇H₈S", "smiles": "SCc1ccccc1", "R": "benzyl"}, "equation": "R–SH → RS* + H*", "notation": "* marks what is on the face, and a negative energy is downhill from the clean face and the gas. The H* is on one of the face's anions. A tilt is from the face's normal, and the thickness runs from the clean face's highest atom to each molecule's highest, both other than H, and is averaged over the cell's molecules. The change of work function is that of the vacuum level over the face, against that under the slab. It leaves out band bending.", "layers": [{"molecules_per_nm²": 4.32, "area_per_molecule_Å²": 23.2, "molecules_in_the_cell": 2, "k_points": "2×3", "energy_of_the_equation_per_molecule_eV": {"rev-vdW-DF2": -3.32, "r²SCAN+rVV10": -3.52, "optB88-vdW": -3.53, "BEEF-vdW": -3.0}, "energy_per_area_in_rev-vdW-DF2_eV_per_nm²": -14.4, "change_of_work_function_eV": {"rev-vdW-DF2": -0.33, "r²SCAN+rVV10": -0.26, "optB88-vdW": -0.32, "BEEF-vdW": -0.2}, "tilt_of_each_tail_degrees": [10, 26], "thickness_Å": 7.0, "each_molecule's_bonds_to_the_face_Å": ["S–Al 2.27", "S–Al 2.45, S–Al 2.45"], "packings_relaxed_with_the_potential": 414, "DFT's_other_packings_above_it_eV_per_molecule": [0.04, 0.12]}, {"molecules_per_nm²": 3.24, "area_per_molecule_Å²": 30.9, "molecules_in_the_cell": 1, "k_points": "3×3", "energy_of_the_equation_per_molecule_eV": {"rev-vdW-DF2": -3.4, "r²SCAN+rVV10": -3.58, "optB88-vdW": -3.57, "BEEF-vdW": -3.14}, "energy_per_area_in_rev-vdW-DF2_eV_per_nm²": -11.0, "change_of_work_function_eV": {"rev-vdW-DF2": -0.74, "r²SCAN+rVV10": -0.7, "optB88-vdW": -0.73, "BEEF-vdW": -0.64}, "tilt_of_each_tail_degrees": [41], "thickness_Å": 6.3, "each_molecule's_bonds_to_the_face_Å": ["S–Al 2.44, S–Al 2.49"], "packings_relaxed_with_the_potential": 193, "DFT's_other_packings_above_it_eV_per_molecule": [0.03, 0.1]}, {"molecules_per_nm²": 2.59, "area_per_molecule_Å²": 38.6, "molecules_in_the_cell": 2, "k_points": "2×2", "energy_of_the_equation_per_molecule_eV": {"rev-vdW-DF2": -3.53, "r²SCAN+rVV10": -3.76, "optB88-vdW": -3.7, "BEEF-vdW": -3.07}, "energy_per_area_in_rev-vdW-DF2_eV_per_nm²": -9.1, "change_of_work_function_eV": {"rev-vdW-DF2": -0.91, "r²SCAN+rVV10": -0.89, "optB88-vdW": -0.9, "BEEF-vdW": -0.82}, "tilt_of_each_tail_degrees": [92, 68], "thickness_Å": 4.5, "each_molecule's_bonds_to_the_face_Å": ["S–Al 2.28", "S–Al 2.46, S–Al 2.53"], "packings_relaxed_with_the_potential": 396, "DFT's_other_packings_above_it_eV_per_molecule": [0.05, 0.12]}], "between_the_densities": {"molecules_per_nm²_with_the_lowest_energy_per_molecule": {"rev-vdW-DF2": 2.59, "r²SCAN+rVV10": 2.59, "optB88-vdW": 2.59, "BEEF-vdW": 3.24}, "one_density_is_within_0.05_eV_of_the_lowest_in_every_method": false, "energy_of_each_added_molecule_eV": {"from 2.59 to 3.24 per nm²": {"rev-vdW-DF2": -2.9, "r²SCAN+rVV10": -2.9, "optB88-vdW": -3.0, "BEEF-vdW": -3.4}, "from 3.24 to 4.32 per nm²": {"rev-vdW-DF2": -3.1, "r²SCAN+rVV10": -3.3, "optB88-vdW": -3.4, "BEEF-vdW": -2.6}}, "note": "An added molecule's energy is a small difference between two layers, which magnifies their errors several times."}, "structure_of_one_layer": {"molecules_per_nm²": 4.32, "cell_Å": [[-7.818, 1.462, 0.0], [-0.395, -5.849, 0.0], [0.0, 0.0, 36.0]], "atoms_Å": ["Al -1.43 -0.61 1.20 held", "N -2.65 -4.92 1.00 held", "Al -1.56 -3.67 1.76 held", "N -2.45 -2.00 1.84 held", "Al -0.40 -5.83 3.68 held", "N -1.29 -4.17 3.64 held", "Al -0.20 -2.92 4.51 held", "N -1.09 -1.24 4.53 held", "Al -6.85 -3.64 6.35", "N -7.74 -1.97 6.36", "Al -1.58 -3.66 7.26", "N -2.45 -1.98 7.22", "Al -7.83 1.48 9.06", "N -1.32 -4.18 9.10", "Al -0.23 -2.94 10.00", "N -3.83 -2.67 9.89", "Al -6.91 -3.54 1.20 held", "N -7.73 -1.99 1.00 held", "Al -6.64 -0.75 1.76 held", "N -7.53 0.93 1.84 held", "Al -5.49 -2.90 3.68 held", "N -6.37 -1.24 3.64 held", "Al -5.28 0.00 4.51 held", "N -6.57 -4.17 4.53 held", "Al -4.11 -2.18 6.35", "N -5.02 -0.51 6.33", "Al -6.64 -0.73 7.27", "N -7.55 0.95 7.27", "Al -5.44 -2.88 9.07", "N -6.37 -1.22 9.14", "Al -5.15 0.01 9.94", "N -1.10 -1.25 9.92", "Al -4.17 -2.07 1.20 held", "N -4.99 -0.53 1.00 held", "Al -3.90 0.72 1.76 held", "N -5.19 -3.46 1.84 held", "Al -2.75 -1.44 3.68 held", "N -3.64 0.22 3.64 held", "Al -2.94 -4.38 4.51 held", "N -3.83 -2.71 4.53 held", "Al -1.37 -0.73 6.34", "N -2.65 -4.89 6.32", "Al -4.31 -5.09 7.18", "N -5.22 -3.42 7.24", "Al -2.77 -1.48 9.02", "N -3.60 0.21 8.92", "Al -3.06 -4.32 9.91", "N -6.54 -4.21 9.92", "S -0.22 -3.59 12.17", "C 0.87 -2.25 12.85", "C 0.73 -2.03 14.33", "C 1.13 -3.01 15.24", "C 1.10 -2.76 16.61", "C 0.67 -1.51 17.09", "C 0.25 -0.53 16.18", "C 0.27 -0.79 14.81", "H 0.65 -1.31 12.32", "H 1.91 -2.54 12.62", "H 1.48 -3.98 14.88", "H 1.43 -3.53 17.31", "H 0.66 -1.31 18.16", "H -0.10 0.44 16.54", "H -0.05 -0.01 14.11", "S -4.04 -5.47 11.83", "C -4.70 -4.08 12.87", "C -4.02 -3.98 14.21", "C -4.24 -4.95 15.20", "C -3.66 -4.81 16.46", "C -2.87 -3.69 16.74", "C -2.64 -2.73 15.76", "C -3.22 -2.87 14.49", "H -5.78 -4.28 13.00", "H -4.57 -3.16 12.27", "H -4.86 -5.82 14.98", "H -3.84 -5.57 17.22", "H -2.42 -3.57 17.73", "H -2.02 -1.86 15.97", "H -3.04 -2.11 13.72", "H -6.70 -3.83 10.87", "H -1.33 -0.99 10.89"]}, "run_times": ["rev-vdW-DF2 relaxation of a molecule in VASP, with the learned potential PET-MAD-S choosing the steps, 2 runs (16 atoms): 227 to 473 s each on 32 vCPUs (AMD EPYC).", "single points of a molecule in VASP, in rev-vdW-DF2, optB88-vdW, BEEF-vdW (16 atoms): 255 s on 32 vCPUs (AMD EPYC).", "single points of a molecule in VASP, in r²SCAN+rVV10 (16 atoms): 181 s on 32 vCPUs (AMD EPYC).", "search over packings with the learned potential PET-MAD-S and D3, 12 runs (66 to 112 atoms): 294 to 718 s each on 32 vCPUs (AMD EPYC, Intel Xeon).", "rev-vdW-DF2 relaxation in VASP, with the learned potential PET-MAD-S choosing the steps, 8 runs (80 to 112 atoms): 238 to 777 s each on 32 vCPUs (AMD EPYC, Intel Xeon).", "rev-vdW-DF2 relaxation in VASP, with the learned potential PET-MAD-S choosing the steps, 9 runs (32 to 48 atoms): 241 to 737 s each on 16 vCPUs (AMD EPYC, Intel Xeon).", "single points in VASP, in rev-vdW-DF2, optB88-vdW, BEEF-vdW, 3 runs (80 to 112 atoms): 303 to 913 s each on 32 vCPUs (AMD EPYC).", "single points in VASP, in r²SCAN+rVV10, 6 runs (32 to 112 atoms): 230 to 1,259 s each on 32 vCPUs (AMD EPYC, Intel Xeon).", "single points in VASP, in rev-vdW-DF2, with spin, 2 runs (80 to 112 atoms): 240 to 482 s each on 32 vCPUs (AMD EPYC, Intel Xeon).", "single points in VASP, in rev-vdW-DF2, optB88-vdW, BEEF-vdW, 3 runs (32 to 48 atoms): 305 to 570 s each on 16 vCPUs (AMD EPYC).", "search over packings with the learned potential PET-MAD-S and D3, 6 runs (41 to 48 atoms): 119 to 251 s each on 16 vCPUs (AMD EPYC, Intel Xeon).", "single points in VASP, in rev-vdW-DF2, with spin (48 atoms): 217 s on 16 vCPUs (Intel Xeon)."]}